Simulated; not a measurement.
{"formula": "Sc2PdSi3", "space_group": "P6/mmm", "property": "Bader charges", "method": {"name": "r²SCAN, with Bader's analysis of the density", "program": "our DFT code", "known_error": "In our tests on over 100 crystals, our DFT code's and VASP's mean charges of an element differed by 0.01 e in the median, and by about 0.3 e at most, in perchlorates, where our DFT code's match a calculation with all the electrons."}, "notes": ["Sites are numbered by element in the order of the structure's list, and are given only where an element's atoms differ by 0.05 e or more.", "A Bader charge is not an oxidation state: in a salt it's usually smaller, and in an alloy it also counts how the atoms share the space.", "Our own script averages the atoms' charges, and gives any maximum of the density on a bond between two like atoms of a non-metal or metalloid to those atoms.", "Electrons between the atoms, as in an electride, count as an atom's unless the density has a maximum there."], "caution": "The crystal's structure or ground state is in some doubt; see the notes after the results.", "values": {"mean_charges_e": {"Sc": 1.6, "Pd": -1.54, "Si": -0.55}, "charges_of_unlike_sites_e": {"Sc1": 1.54, "Sc2": 1.62}, "mean_basin_volumes_Å3": {"Sc": 11.4, "Pd": 23.0, "Si": 19.1}}, "structure": {"cell": {"a": 7.99, "c": 3.73}, "sites": [["Sc", "1a", 0, 0, 0], ["Sc", "3f", 0.5, 0, 0], ["Pd", "2d", "1/3", "2/3", 0.5], ["Si", "6m", 0.1657, 0.3314, 0.5]], "relaxed_in": "r²SCAN", "starting_structure": "a guess, made by putting other elements into another crystal's structure, and relaxing or resizing it with learned potentials"}, "ground_state": {"method": "r²SCAN", "program": "our DFT code", "energy_above_hull_meV_per_atom": 46, "magnetic_order": "none"}, "notes_on_the_results": {"notes": ["The remaining notes are on the crystal's structure and ground state.", "Learned potentials relaxed some other structures of this formula and put them higher, and DFT didn't calculate them, so one may still be lower."]}, "run_times": {"this_property": ["Our DFT code, r²SCAN single point with Bader charges (12 atoms, 637 k-points): 18 s on 4 vCPUs (AMD EPYC)."]}}